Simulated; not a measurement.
{"title": "Ordered monolayers of R–SH (R = 12,12,12-trifluorododecyl) on bare α-Al₂O₃(0001)", "method": "Plane-wave PAW DFT in VASP 6.6.1, at 0 K with no vibrations. rev-vdW-DF2 relaxed the structures, and r²SCAN+rVV10, optB88-vdW and BEEF-vdW are single points on those. The three vdW-DFs use VASP's recommended PAW datasets at 500 eV, and r²SCAN+rVV10 harder ones at 600 eV. The single points have real-space projectors, a dipole correction and on a metal a finer mesh of k-points than the relaxations. Smearing is Gaussian, of 0.15 eV on a metal and otherwise 0.03, and energies are extrapolated to none. At each density, rigid molecules with extended chains were packed from random starts, the learned potential PET-MAD-S with D3 relaxed and varied the best of those, and DFT relaxed the lowest few. The free molecule is the lowest of up to four conformers, with its chain extended. A second search on the potential began from the lowest arrangements of the heads and their protons that it had found with ethyl tails.", "known_errors": "This kind of calculation missed our marks against measured monolayers, each of which was compared at its measured density, or else at the one with the lowest energy per molecule. For 33 layers the change of work function was off by 0.5 to 0.6 eV (69 to 87%, by the functional), mostly too negative, which is about as poor as guessing one value. Only 8 of those were measured from a clean face, and there rev-vdW-DF2 was off by 0.4 eV (56%). The tilts of 22 were off by 23° (109%), mostly too large. The thicknesses of 13 were off by 18%, and the densities of 18 by 19%, both mostly too small. The energies are unchecked. A second, harder search of 55 random layers found a packing over 0.1 eV lower for 3 of them, by up to 0.3 eV (16%). It moved their changes of work function, which depend strongly on the packing, by about 0.14 eV (12%) on average, and by up to 1.6 eV. Finer k-points moved 16 layers' energies by at most 0.02 eV (0.3% on average). The layer is a perfect crystal with at most three molecules in its cell, on a flat face. So small a cell can space the heads unevenly, which overstates a layer's crowding. A real layer has disordered chains, domains and pinholes, and may rebuild the face, as thiolates do on Cu, Ag and Au by binding adatoms. The search started from the stated form of the head, with acidic protons free to move, so another form may be lower. No barrier to forming the layer, or to its falling apart, was calculated. The energies leave out the entropy that a gas loses on binding, and any solvent, so they don't by themselves say which density forms. ", "face": {"name": "bare α-Al₂O₃(0001)", "made": "The slab was cut from the bulk crystal, with 4 Al–O₃–Al layers, of which the lowest is held. Its back is bare and relaxed. It keeps the lattice constants of r²SCAN+rVV10, and was relaxed again in each layer's own cell."}, "molecule": {"formula": "C₁₂H₂₃F₃S", "smiles": "SCCCCCCCCCCCC(F)(F)F", "R": "12,12,12-trifluorododecyl"}, "equation": "R–SH → RS* + H*", "notation": "* marks what is on the face, and a negative energy is downhill from the clean face and the gas. The H* is on one of the face's anions. A tilt is from the face's normal, and the thickness runs from the clean face's highest atom to each molecule's highest, both other than H, and is averaged over the cell's molecules. The change of work function is that of the vacuum level over the face, against that under the slab. It leaves out band bending.", "layers": [{"molecules_per_nm²": 3.83, "area_per_molecule_Å²": 26.1, "molecules_in_the_cell": 3, "k_points": "2×2", "energy_of_the_equation_per_molecule_eV": {"rev-vdW-DF2": -2.42, "r²SCAN+rVV10": -2.54, "optB88-vdW": -2.9, "BEEF-vdW": -2.13}, "energy_per_area_in_rev-vdW-DF2_eV_per_nm²": -9.3, "tilt_of_each_tail_degrees": [43, 46, 44], "thickness_Å": 14.4, "gauche_bonds_within_the_cell's_tails": 0, "each_molecule's_bonds_to_the_face_Å": ["S–Al 2.28", "S–Al 2.35", "S–Al 2.25"], "packings_relaxed_with_the_potential": 477, "DFT's_other_packings_above_it_eV_per_molecule": [0.1, 0.13, 0.16, 0.27], "notes_on_the_results": {"doubts": ["Protons moved as it relaxed. In each cell the molecules have given 2 to the face, where by the equation they give 3. The values are of the relaxed structure.", "One of the face's Al has moved by 0.8 Å under the layer, and the values include that change of the face."]}}, {"molecules_per_nm²": 3.41, "area_per_molecule_Å²": 29.3, "molecules_in_the_cell": 2, "k_points": "2×4", "energy_of_the_equation_per_molecule_eV": {"rev-vdW-DF2": -2.37, "r²SCAN+rVV10": -2.47, "optB88-vdW": -2.87, "BEEF-vdW": -2.1}, "energy_per_area_in_rev-vdW-DF2_eV_per_nm²": -8.1, "tilt_of_each_tail_degrees": [52, 52], "thickness_Å": 12.9, "gauche_bonds_within_the_cell's_tails": 0, "each_molecule's_bonds_to_the_face_Å": ["S–Al 2.22", "S–Al 2.22"], "packings_relaxed_with_the_potential": 468, "DFT's_other_packings_above_it_eV_per_molecule": [0.03, 0.09, 0.1, 0.1]}, {"molecules_per_nm²": 2.56, "area_per_molecule_Å²": 39.1, "molecules_in_the_cell": 1, "k_points": "2×4", "energy_of_the_equation_per_molecule_eV": {"rev-vdW-DF2": -2.33, "r²SCAN+rVV10": -2.42, "optB88-vdW": -2.83, "BEEF-vdW": -2.07}, "energy_per_area_in_rev-vdW-DF2_eV_per_nm²": -6.0, "tilt_of_each_tail_degrees": [61], "thickness_Å": 10.5, "gauche_bonds_within_the_cell's_tails": 0, "each_molecule's_bonds_to_the_face_Å": ["S–Al 2.22"], "packings_relaxed_with_the_potential": 199, "DFT's_other_packings_above_it_eV_per_molecule": [0.12, 0.23]}], "between_the_densities": {"molecules_per_nm²_with_the_lowest_energy_per_molecule": {"rev-vdW-DF2": 3.83, "r²SCAN+rVV10": 3.83, "optB88-vdW": 3.83, "BEEF-vdW": 3.83}, "one_density_is_within_0.05_eV_of_the_lowest_in_every_method": true, "energy_of_each_added_molecule_eV": {"from 2.56 to 3.41 per nm²": {"rev-vdW-DF2": -2.5, "r²SCAN+rVV10": -2.6, "optB88-vdW": -3.0, "BEEF-vdW": -2.2}, "from 3.41 to 3.83 per nm²": {"rev-vdW-DF2": -2.8, "r²SCAN+rVV10": -3.0, "optB88-vdW": -3.2, "BEEF-vdW": -2.4}}, "note": "An added molecule's energy is a small difference between two layers, which magnifies their errors several times."}, "structure_of_one_layer": {"molecules_per_nm²": 3.83, "cell_Å": [[8.983, -3.112, 0.0], [-1.797, 9.335, 0.0], [0.0, 0.0, 42.0]], "atoms_Å": ["Al 0.00 0.00 1.00 held", "O 7.41 -2.52 1.14 held", "O 3.87 1.45 1.14 held", "O 1.30 1.07 1.14 held", "Al 0.90 2.59 2.00 held", "Al 2.70 0.53 2.31", "O 0.61 4.08 3.32", "O -0.22 1.65 3.28", "O 2.29 2.12 3.30", "Al -0.01 0.07 4.17", "Al 0.92 2.61 4.68", "O -0.63 3.24 5.48", "O 1.12 0.93 5.49", "O 5.82 6.68 5.47", "Al 2.75 0.60 6.51", "Al -0.07 0.04 6.79", "O 2.43 2.00 7.67", "O 6.06 -2.04 7.69", "O 8.61 -1.55 7.62", "Al 0.89 2.55 8.33", "Al -0.90 4.67 1.00 held", "O 6.51 2.15 1.14 held", "O 2.97 6.12 1.14 held", "O 0.40 5.74 1.14 held", "Al 0.00 7.26 2.00 held", "Al 1.80 5.18 2.30", "O -0.30 8.71 3.30", "O -1.11 6.28 3.31", "O 1.40 6.79 3.32", "Al -0.94 4.63 4.19", "Al -0.00 7.26 4.50", "O -1.38 7.79 5.68", "O 0.21 5.75 5.68", "O 6.72 2.05 5.49", "Al 1.86 5.15 6.65", "Al -0.88 4.54 6.82", "O 1.58 6.67 7.71", "O 5.15 2.63 7.63", "O 7.74 3.08 7.72", "Al 0.08 7.23 7.02", "Al 4.49 -1.56 1.00 held", "O 2.92 -0.97 1.14 held", "O 8.36 -0.10 1.14 held", "O 5.79 -0.49 1.14 held", "Al 5.39 1.04 2.00 held", "Al 7.18 -1.04 2.29", "O 5.11 2.48 3.29", "O 4.25 0.03 3.32", "O 6.77 0.55 3.29", "Al 4.54 -1.59 4.23", "Al 5.38 1.03 4.66", "O 3.86 1.67 5.48", "O 5.58 -0.62 5.51", "O 1.17 8.22 5.64", "Al 7.17 -1.04 6.56", "Al 4.55 -1.56 6.90", "O 6.90 0.45 7.66", "O 1.51 -0.47 7.73", "O 4.10 -0.00 7.67", "Al 5.38 1.02 8.33", "Al 3.59 3.11 1.00 held", "O 2.02 3.70 1.14 held", "O 7.46 4.57 1.14 held", "O 4.89 4.18 1.14 held", "Al 4.49 5.71 2.00 held", "Al 6.28 3.63 2.30", "O 4.22 7.14 3.29", "O 3.38 4.73 3.29", "O 5.93 5.21 3.31", "Al 3.59 3.12 4.21", "Al 4.48 5.69 4.65", "O 2.97 6.33 5.51", "O 4.72 4.07 5.48", "O 2.22 3.62 5.52", "Al 6.20 3.59 6.49", "Al 3.59 3.10 6.85", "O 6.08 5.08 7.66", "O 0.63 4.18 7.71", "O 3.26 4.62 7.73", "Al 4.54 5.67 8.23", "S 0.64 1.67 10.41", "C 2.16 1.98 11.39", "C 2.20 3.34 12.08", "C 1.30 3.49 13.30", "C 1.40 4.89 13.91", "C 0.66 5.10 15.23", "C 0.87 6.52 15.77", "C 0.19 6.81 17.11", "C 0.47 8.23 17.61", "C -0.18 8.54 18.96", "C 0.18 9.93 19.49", "C -0.45 10.18 20.86", "C -0.10 11.53 21.43", "F -0.70 11.76 22.63", "F 1.24 11.70 21.60", "F -0.51 12.56 20.59", "H 3.02 1.88 10.71", "H 2.23 1.17 12.13", "H 1.95 4.12 11.33", "H 3.25 3.53 12.38", "H 0.25 3.26 13.03", "H 1.59 2.73 14.06", "H 2.47 5.13 14.07", "H 1.04 5.63 13.17", "H 1.01 4.37 15.97", "H -0.42 4.91 15.09", "H 1.96 6.70 15.88", "H 0.51 7.25 15.03", "H -0.90 6.66 17.02", "H 0.53 6.08 17.87", "H 1.57 8.37 17.69", "H 0.13 8.96 16.86", "H 0.12 7.78 19.70", "H -1.28 8.45 18.87", "H 1.28 10.01 19.58", "H -0.14 10.70 18.78", "H -1.55 10.12 20.81", "H -0.11 9.43 21.59", "S -2.41 -0.57 10.56", "C -3.67 0.63 11.14", "C -3.26 1.21 12.49", "C -4.34 2.11 13.07", "C -3.83 2.92 14.26", "C -4.79 4.01 14.71", "C -4.31 4.76 15.95", "C -5.24 5.88 16.39", "C -4.78 6.55 17.69", "C -5.68 7.68 18.17", "C -5.21 8.27 19.50", "C -6.12 9.41 19.96", "C -5.75 9.96 21.31", "F -6.46 11.11 21.59", "F -5.98 9.09 22.32", "F -4.42 10.31 21.39", "H -4.61 0.05 11.19", "H -3.78 1.42 10.38", "H -2.34 1.80 12.34", "H -3.02 0.39 13.19", "H -4.68 2.81 12.29", "H -5.22 1.50 13.38", "H -3.61 2.24 15.11", "H -2.86 3.39 13.99", "H -5.79 3.57 14.90", "H -4.93 4.73 13.88", "H -4.20 4.03 16.79", "H -3.30 5.17 15.77", "H -5.31 6.64 15.59", "H -6.27 5.49 16.53", "H -4.71 5.78 18.48", "H -3.75 6.93 17.55", "H -6.71 7.31 18.28", "H -5.71 8.48 17.40", "H -5.19 7.48 20.27", "H -4.17 8.64 19.40", "H -6.08 10.25 19.24", "H -7.16 9.07 20.03", "S 5.58 1.21 10.57", "C 7.38 1.61 10.77", "C 7.63 3.06 11.20", "C 7.02 3.37 12.57", "C 7.33 4.77 13.09", "C 6.59 5.08 14.39", "C 6.81 6.50 14.92", "C 6.06 6.78 16.22", "C 6.28 8.20 16.76", "C 5.55 8.47 18.07", "C 5.77 9.89 18.61", "C 5.12 10.08 19.98", "C 5.32 11.46 20.56", "F 4.73 11.59 21.78", "F 6.65 11.77 20.73", "F 4.80 12.45 19.76", "H 7.92 1.35 9.85", "H 7.77 0.93 11.54", "H 7.20 3.77 10.46", "H 8.72 3.23 11.22", "H 5.92 3.24 12.50", "H 7.37 2.62 13.30", "H 8.42 4.88 13.25", "H 7.07 5.53 12.33", "H 6.88 4.35 15.17", "H 5.50 4.93 14.23", "H 7.90 6.66 15.08", "H 6.51 7.23 14.15", "H 4.97 6.62 16.05", "H 6.36 6.05 16.99", "H 7.37 8.36 16.91", "H 5.96 8.93 16.00", "H 5.88 7.73 18.83", "H 4.46 8.30 17.93", "H 6.85 10.08 18.69", "H 5.37 10.62 17.89", "H 4.03 9.92 19.93", "H 5.52 9.37 20.72", "H 1.61 -0.16 8.67", "H 7.43 3.14 8.65", "H 7.65 -2.81 10.54"]}, "run_times": ["rev-vdW-DF2 relaxation of a molecule in VASP, with the learned potential PET-MAD-S choosing the steps, 2 runs (39 atoms): 361 to 436 s each on 32 vCPUs (AMD EPYC).", "single points of a molecule in VASP, in rev-vdW-DF2, optB88-vdW, BEEF-vdW (39 atoms): 687 s on 32 vCPUs (AMD EPYC).", "single points of a molecule in VASP, in r²SCAN+rVV10 (39 atoms): 349 s on 32 vCPUs (AMD EPYC).", "search over packings with the learned potential PET-MAD-S and D3, 14 runs (78 to 197 atoms): 439 to 2,580 s each on 32 vCPUs (AMD EPYC, Intel Xeon).", "rev-vdW-DF2 relaxation in VASP, with the learned potential PET-MAD-S choosing the steps, 20 runs (60 to 197 atoms): 562 to 1,952 s each on 32 vCPUs (AMD EPYC, Intel Xeon).", "single points in VASP, in rev-vdW-DF2, optB88-vdW, BEEF-vdW, 5 runs (60 to 197 atoms): 1,015 to 1,682 s each on 32 vCPUs (AMD EPYC, Intel Xeon).", "single points in VASP, in r²SCAN+rVV10, 6 runs (40 to 197 atoms): 715 to 4,316 s each on 32 vCPUs (AMD EPYC, Intel Xeon).", "single points in VASP, in rev-vdW-DF2, with spin, 3 runs (79 to 197 atoms): 498 to 942 s each on 32 vCPUs (AMD EPYC).", "search over packings with the learned potential PET-MAD-S and D3, 6 runs (49 to 79 atoms): 164 to 402 s each on 16 vCPUs (AMD EPYC, Intel Xeon).", "rev-vdW-DF2 relaxation in VASP, with the learned potential PET-MAD-S choosing the steps, 2 runs (40 atoms): 645 to 859 s each on 16 vCPUs (AMD EPYC, Intel Xeon).", "single points in VASP, in rev-vdW-DF2, optB88-vdW, BEEF-vdW (40 atoms): 728 s on 16 vCPUs (AMD EPYC)."]}